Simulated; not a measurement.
{"series": "The (101) films of Pt2Si (space group I4/mmm) with both faces ending in Pt that, as cut, lies 0.82 Å above the next layer, of Si", "what_changes": "the thickness", "about": "These values are gathered from the members' own records, and the series may have further members that aren't given here. A pair of members is compared in the methods that have both. The methods disagree on it if two put it in opposite orders, each by more than any stated margin, and it's otherwise too close to tell if one is within that margin. Signs are counted likewise. A percentage is null where the mean size is within the margin. Agreement between methods doesn't show that they're right.", "quantities": [{"quantity": "the ballistic conductance per area along [010], in 1/(fΩ m²)", "methods_and_checks": ["Plane-wave DFT in VASP, for perfect, free-standing cuts through the crystal, relaxed in r²SCAN in their shortest repeat, and scaled to each other method's lattice. PBEsol+SOC has spin–orbit coupling. Sizes are nominal. The ballistic conductance counts the open channels at 300 K, and isn't a resistivity. It hasn't been checked against measurements."], "members": [{"member": "0.33 nm, of Pt2Si", "r²SCAN": 0.874, "PBEsol": 0.883, "RPBE": 0.918, "PBEsol+SOC": 0.842}, {"member": "0.66 nm, of Pt4Si2", "r²SCAN": 0.491, "PBEsol": 0.497, "RPBE": 0.483, "PBEsol+SOC": 0.486}, {"member": "1.32 nm, of Pt8Si4", "r²SCAN": 0.41, "PBEsol": 0.408, "RPBE": 0.415, "PBEsol+SOC": 0.38}, {"member": "1.65 nm, of Pt10Si5", "r²SCAN": 0.466, "PBEsol": 0.466, "RPBE": 0.457, "PBEsol+SOC": 0.451}, {"member": "2.96 nm, of Pt18Si9", "r²SCAN": 0.4, "PBEsol": 0.401, "RPBE": 0.397, "PBEsol+SOC": 0.383}], "agreement": {"margin": 0.01, "all methods": {"on_each_member's_sign": {"agree": 5, "disagree": 0}, "on_each_pair's_order": {"agree": 9, "disagree": 0, "too_close_to_tell": 1}}, "PBEsol against r²SCAN": {"on_each_member's_sign": {"agree": 5, "disagree": 0}, "on_each_pair's_order": {"agree": 9, "disagree": 0, "too_close_to_tell": 1}, "mean_difference": 0.0028, "mean_absolute_difference_as_percent_of_the_mean_size": 0.7, "mean_absolute_difference_in_changes_between_members_as_percent_of_their_mean_size": 2.7}, "RPBE against r²SCAN": {"on_each_member's_sign": {"agree": 5, "disagree": 0}, "on_each_pair's_order": {"agree": 9, "disagree": 0, "too_close_to_tell": 1}, "mean_difference": 0.0058, "mean_absolute_difference_as_percent_of_the_mean_size": 2.6, "mean_absolute_difference_in_changes_between_members_as_percent_of_their_mean_size": 11.6}, "PBEsol+SOC against r²SCAN": {"on_each_member's_sign": {"agree": 5, "disagree": 0}, "on_each_pair's_order": {"agree": 9, "disagree": 0, "too_close_to_tell": 1}, "mean_difference": -0.0198, "mean_absolute_difference_as_percent_of_the_mean_size": 3.7, "mean_absolute_difference_in_changes_between_members_as_percent_of_their_mean_size": 6.7}}}, {"quantity": "the ballistic conductance per area along [1-1-1], in 1/(fΩ m²)", "methods_and_checks": ["Plane-wave DFT in VASP, for perfect, free-standing cuts through the crystal, relaxed in r²SCAN in their shortest repeat, and scaled to each other method's lattice. PBEsol+SOC has spin–orbit coupling. Sizes are nominal. The ballistic conductance counts the open channels at 300 K, and isn't a resistivity. It hasn't been checked against measurements."], "members": [{"member": "0.33 nm, of Pt2Si", "r²SCAN": 0.85, "PBEsol": 0.859, "RPBE": 0.885, "PBEsol+SOC": 0.807}, {"member": "0.66 nm, of Pt4Si2", "r²SCAN": 0.492, "PBEsol": 0.497, "RPBE": 0.483, "PBEsol+SOC": 0.481}, {"member": "1.32 nm, of Pt8Si4", "r²SCAN": 0.434, "PBEsol": 0.431, "RPBE": 0.446, "PBEsol+SOC": 0.406}, {"member": "1.65 nm, of Pt10Si5", "r²SCAN": 0.536, "PBEsol": 0.538, "RPBE": 0.526, "PBEsol+SOC": 0.518}, {"member": "2.96 nm, of Pt18Si9", "r²SCAN": 0.47, "PBEsol": 0.473, "RPBE": 0.462, "PBEsol+SOC": 0.443}], "agreement": {"margin": 0.02, "all methods": {"on_each_member's_sign": {"agree": 5, "disagree": 0}, "on_each_pair's_order": {"agree": 9, "disagree": 0, "too_close_to_tell": 1}}, "PBEsol against r²SCAN": {"on_each_member's_sign": {"agree": 5, "disagree": 0}, "on_each_pair's_order": {"agree": 10, "disagree": 0}, "mean_difference": 0.0032, "mean_absolute_difference_as_percent_of_the_mean_size": 0.8, "mean_absolute_difference_in_changes_between_members_as_percent_of_their_mean_size": 3.0}, "RPBE against r²SCAN": {"on_each_member's_sign": {"agree": 5, "disagree": 0}, "on_each_pair's_order": {"agree": 9, "disagree": 0, "too_close_to_tell": 1}, "mean_difference": 0.004, "mean_absolute_difference_as_percent_of_the_mean_size": 2.7, "mean_absolute_difference_in_changes_between_members_as_percent_of_their_mean_size": 12.4}, "PBEsol+SOC against r²SCAN": {"on_each_member's_sign": {"agree": 5, "disagree": 0}, "on_each_pair's_order": {"agree": 10, "disagree": 0}, "mean_difference": -0.0254, "mean_absolute_difference_as_percent_of_the_mean_size": 4.6, "mean_absolute_difference_in_changes_between_members_as_percent_of_their_mean_size": 8.2}}}, {"quantity": "the excess energy over the bulk and any surplus element, for the nominal surface, as a mean of both faces, in J/m²", "methods_and_checks": ["Plane-wave DFT in VASP, for perfect, free-standing cuts through the crystal, relaxed in r²SCAN in their shortest repeat, and scaled to each other method's lattice. PBEsol+SOC has spin–orbit coupling. Sizes are nominal. The ballistic conductance counts the open channels at 300 K, and isn't a resistivity. It hasn't been checked against measurements."], "members": [{"member": "0.33 nm, of Pt2Si", "r²SCAN": 1.6, "PBEsol": 1.71, "RPBE": 1.21}, {"member": "0.66 nm, of Pt4Si2", "r²SCAN": 1.38, "PBEsol": 1.5, "RPBE": 1.02}, {"member": "1.32 nm, of Pt8Si4", "r²SCAN": 1.4, "PBEsol": 1.51, "RPBE": 1.05}, {"member": "1.65 nm, of Pt10Si5", "r²SCAN": 1.41, "PBEsol": 1.52, "RPBE": 1.05}, {"member": "2.96 nm, of Pt18Si9", "r²SCAN": 1.4, "PBEsol": 1.52, "RPBE": 1.05}], "agreement": {"margin": 0.03, "all methods": {"on_each_member's_sign": {"agree": 5, "disagree": 0}, "on_each_pair's_order": {"agree": 4, "disagree": 0, "too_close_to_tell": 6}}, "PBEsol against r²SCAN": {"on_each_member's_sign": {"agree": 5, "disagree": 0}, "on_each_pair's_order": {"agree": 4, "disagree": 0, "too_close_to_tell": 6}, "mean_difference": 0.114, "mean_absolute_difference_as_percent_of_the_mean_size": 7.9, "mean_absolute_difference_in_changes_between_members_as_percent_of_their_mean_size": 6.7}, "RPBE against r²SCAN": {"on_each_member's_sign": {"agree": 5, "disagree": 0}, "on_each_pair's_order": {"agree": 4, "disagree": 0, "too_close_to_tell": 6}, "mean_difference": -0.362, "mean_absolute_difference_as_percent_of_the_mean_size": 25.2, "mean_absolute_difference_in_changes_between_members_as_percent_of_their_mean_size": 20.0}}}]}